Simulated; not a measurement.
{"series": "Selective deposition: each precursor on a layer of pyrrole on amorphous HfO₂ with 6.7 OH per nm²", "what_changes": "the precursor", "about": "These values are gathered from the members' own records, and the series may have further members that aren't given here. A pair of members is compared in the methods that have both. The methods disagree on it if two put it in opposite orders, each by more than any stated margin, and it's otherwise too close to tell if one is within that margin. Signs are counted likewise. A percentage is null where the mean size is within the margin. Agreement between methods doesn't show that they're right.", "quantities": [{"quantity": "the whole precursor's adsorption energy on the full layer, in eV", "methods_and_checks": ["Plane-wave PAW DFT on slabs in the DFT code. Learned potentials proposed the structures, r²SCAN+rVV10 converged them, and any other method is a single point on those. Energies have no zero-point terms. Each member has the fastest of its searched reactions, by transition-state theory at 250 °C and 10 Pa, so the sort can change along the series. A product can fall back until its by-product leaves, or until a further step uses it up, which is assumed to take a second. An H atom that splits off an arriving molecule on a metal is assumed not to return. The layer is one packing in a small periodic cell, on an ideal slab, and a missing molecule repeats in every cell. A real layer has a range of gaps, and boundaries and dirt, and can spread aside to make room. A co-reactant can also change it, as by hydrolysing a silane's remaining ligands. So these numbers don't say whether a real film grows. No barrier in a layer has been checked against a measurement. Forty cases on layers were searched again, from another seed and with twice the effort. In r²SCAN+rVV10, 76 bound states moved by 0.06 eV on average (5% of the binding), and three were lower by 0.2 to 0.9 eV. 126 reactions' tops moved by 0.15 eV (13% of their mean distance from the gas's level): 12 were lower by 0.2 to 1.3 eV, and 14 higher by 0.2 to 1.0. So the fastest rate at 250 °C moved over a hundredfold on 17 of 75 faces. Both searches share their potentials and their rules for sites, and can miss the same path. These are calculated steps on ideal slabs, and no forecast of whether or where a film grows, even where the methods agree. A rule that we built on such steps called 22 of 50 published cases of selective deposition rightly (44%), where always saying “no selectivity” gets 25."], "members": [{"member": "Hf(NMe₂)₄ [tetrakis(dimethylamido)hafnium]", "r²SCAN+rVV10": -0.98, "rev-vdW-DF2": -0.84, "optB88-vdW": -1.25, "HSE06-D3(BJ)": -1.1, "ωB97M-V": -1.13}, {"member": "HfCl₄ [hafnium tetrachloride]", "r²SCAN+rVV10": -0.94, "rev-vdW-DF2": -0.8, "optB88-vdW": -1.02, "HSE06-D3(BJ)": -1.09, "ωB97M-V": -1.03}, {"member": "HfCp(NMe₂)₃ [(cyclopentadienyl)tris(dimethylamido)hafnium]", "r²SCAN+rVV10": -1.01, "rev-vdW-DF2": -0.87, "optB88-vdW": -1.27, "HSE06-D3(BJ)": -1.11, "ωB97M-V": -1.18}], "agreement": {"margin": 0.1, "all methods": {"on_each_member's_sign": {"agree": 3, "disagree": 0}, "on_each_pair's_order": {"agree": 0, "disagree": 0, "too_close_to_tell": 3}}, "rev-vdW-DF2 against r²SCAN+rVV10": {"on_each_member's_sign": {"agree": 3, "disagree": 0}, "on_each_pair's_order": {"agree": 0, "disagree": 0, "too_close_to_tell": 3}, "mean_difference": 0.14, "mean_absolute_difference_as_percent_of_the_mean_size": 14.3, "mean_absolute_difference_in_changes_between_members_as_percent_of_their_mean_size": null}, "optB88-vdW against r²SCAN+rVV10": {"on_each_member's_sign": {"agree": 3, "disagree": 0}, "on_each_pair's_order": {"agree": 0, "disagree": 0, "too_close_to_tell": 3}, "mean_difference": -0.203, "mean_absolute_difference_as_percent_of_the_mean_size": 20.8, "mean_absolute_difference_in_changes_between_members_as_percent_of_their_mean_size": null}, "HSE06-D3(BJ) against r²SCAN+rVV10": {"on_each_member's_sign": {"agree": 3, "disagree": 0}, "on_each_pair's_order": {"agree": 0, "disagree": 0, "too_close_to_tell": 3}, "mean_difference": -0.123, "mean_absolute_difference_as_percent_of_the_mean_size": 12.6, "mean_absolute_difference_in_changes_between_members_as_percent_of_their_mean_size": null}, "ωB97M-V against r²SCAN+rVV10": {"on_each_member's_sign": {"agree": 3, "disagree": 0}, "on_each_pair's_order": {"agree": 0, "disagree": 0, "too_close_to_tell": 3}, "mean_difference": -0.137, "mean_absolute_difference_as_percent_of_the_mean_size": 14.0, "mean_absolute_difference_in_changes_between_members_as_percent_of_their_mean_size": null}}}, {"quantity": "the energy of the fastest reaction's top on the full layer, from the reactants, in eV"}, {"quantity": "the whole precursor's adsorption energy on the layer with one molecule missing, in eV", "methods_and_checks": ["Plane-wave PAW DFT on slabs in the DFT code. Learned potentials proposed the structures, r²SCAN+rVV10 converged them, and any other method is a single point on those. Energies have no zero-point terms. Each member has the fastest of its searched reactions, by transition-state theory at 250 °C and 10 Pa, so the sort can change along the series. A product can fall back until its by-product leaves, or until a further step uses it up, which is assumed to take a second. An H atom that splits off an arriving molecule on a metal is assumed not to return. The layer is one packing in a small periodic cell, on an ideal slab, and a missing molecule repeats in every cell. A real layer has a range of gaps, and boundaries and dirt, and can spread aside to make room. A co-reactant can also change it, as by hydrolysing a silane's remaining ligands. So these numbers don't say whether a real film grows. No barrier in a layer has been checked against a measurement. Forty cases on layers were searched again, from another seed and with twice the effort. In r²SCAN+rVV10, 76 bound states moved by 0.06 eV on average (5% of the binding), and three were lower by 0.2 to 0.9 eV. 126 reactions' tops moved by 0.15 eV (13% of their mean distance from the gas's level): 12 were lower by 0.2 to 1.3 eV, and 14 higher by 0.2 to 1.0. So the fastest rate at 250 °C moved over a hundredfold on 17 of 75 faces. Both searches share their potentials and their rules for sites, and can miss the same path. These are calculated steps on ideal slabs, and no forecast of whether or where a film grows, even where the methods agree. A rule that we built on such steps called 22 of 50 published cases of selective deposition rightly (44%), where always saying “no selectivity” gets 25."], "members": [{"member": "Hf(NMe₂)₄ [tetrakis(dimethylamido)hafnium]", "r²SCAN+rVV10": -1.2, "rev-vdW-DF2": -0.92, "optB88-vdW": -1.41, "HSE06-D3(BJ)": -1.41, "ωB97M-V": -1.37}, {"member": "HfCl₄ [hafnium tetrachloride]", "r²SCAN+rVV10": -2.25, "rev-vdW-DF2": -1.85, "optB88-vdW": -2.16, "HSE06-D3(BJ)": -2.49, "ωB97M-V": -2.45}, {"member": "HfCp(NMe₂)₃ [(cyclopentadienyl)tris(dimethylamido)hafnium]", "r²SCAN+rVV10": -1.38, "rev-vdW-DF2": -1.23, "optB88-vdW": -1.65, "HSE06-D3(BJ)": -1.6, "ωB97M-V": -1.5}], "agreement": {"margin": 0.1, "all methods": {"on_each_member's_sign": {"agree": 3, "disagree": 0}, "on_each_pair's_order": {"agree": 3, "disagree": 0}}, "rev-vdW-DF2 against r²SCAN+rVV10": {"on_each_member's_sign": {"agree": 3, "disagree": 0}, "on_each_pair's_order": {"agree": 3, "disagree": 0}, "mean_difference": 0.277, "mean_absolute_difference_as_percent_of_the_mean_size": 17.2, "mean_absolute_difference_in_changes_between_members_as_percent_of_their_mean_size": 23.8}, "optB88-vdW against r²SCAN+rVV10": {"on_each_member's_sign": {"agree": 3, "disagree": 0}, "on_each_pair's_order": {"agree": 3, "disagree": 0}, "mean_difference": -0.13, "mean_absolute_difference_as_percent_of_the_mean_size": 11.8, "mean_absolute_difference_in_changes_between_members_as_percent_of_their_mean_size": 34.3}, "HSE06-D3(BJ) against r²SCAN+rVV10": {"on_each_member's_sign": {"agree": 3, "disagree": 0}, "on_each_pair's_order": {"agree": 3, "disagree": 0}, "mean_difference": -0.223, "mean_absolute_difference_as_percent_of_the_mean_size": 13.9, "mean_absolute_difference_in_changes_between_members_as_percent_of_their_mean_size": 2.9}, "ωB97M-V against r²SCAN+rVV10": {"on_each_member's_sign": {"agree": 3, "disagree": 0}, "on_each_pair's_order": {"agree": 3, "disagree": 0}, "mean_difference": -0.163, "mean_absolute_difference_as_percent_of_the_mean_size": 10.1, "mean_absolute_difference_in_changes_between_members_as_percent_of_their_mean_size": 7.6}}}, {"quantity": "the energy of the fastest reaction's top on the layer with one molecule missing, from the reactants, in eV"}]}